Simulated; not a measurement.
{"series": "Adsorption of MoOCl4 on bare oxides, beyond DFT", "what_changes": "the oxide", "about": "These values are gathered from the members' own records, and the series may have further members that aren't given here. A pair of members is compared in the methods that have both. The methods disagree on it if two put it in opposite orders, each by more than any stated margin, and it's otherwise too close to tell if one is within that margin. Signs are counted likewise. A percentage is null where the mean size is within the margin. Agreement between methods doesn't show that they're right.", "quantities": [{"quantity": "adsorption energy, in eV", "methods_and_checks": ["Plane-wave PAW DFT, with one adsorbate in a periodic slab's cell. A learned potential proposed the poses, r²SCAN+rVV10 relaxed the best, and the other functionals took its lowest structure, which they relaxed again on metals and left as it was elsewhere, so another form may be lower in them. Each value is for the lowest structure found in which the adsorbate stays whole, counted from the clean slab and the free adsorbate, and is negative for binding. A member that reacted in every start, or in effect in its lowest structure, is missing. Reactions weren't searched for and no barrier was calculated, so a member with no remark on a lower product may be only metastable too. Members can also differ in their cell, as each one's coverage shows, and unlike surfaces in their slab's thickness and in how fully they're ended. The methods beyond DFT are single points on r²SCAN+rVV10's structures. The RPA takes the whole slab and PBEsol's orbitals, and rSE adds renormalised single excitations. A CCSD(T)-corrected value is RPA+rSE's on the slab, or failing that r²SCAN+rVV10's, plus CCSD(T)'s difference from it on a capped cluster."], "members": [{"member": "bare α-Al₂O₃(0001)", "note": "0.7 per nm²; Mo bonded to the surface's O at 1.79 Å, with 1 Mo–Cl bond much stretched, with 2 Al–O bonds of the slab opened; in r²SCAN+rVV10 its class is unchecked against measurements; its own record has a doubt; in RPA+rSE its class is unchecked against measurements", "RPA+rSE": -2.91, "RPA": -2.34, "r²SCAN+rVV10": -2.82, "rev-vdW-DF2": -2.64, "RPBE-D3": -2.88, "HSE06-D3": -2.86, "ωB97M-V": -2.7}, {"member": "bare anatase TiO₂(101)", "note": "0.9 per nm²; Mo bonded to the surface's O at 1.90 Å, with 1 Mo–Cl bond much stretched; the search also met a lower product of a reaction, at -1.72 eV in r²SCAN+rVV10; in r²SCAN+rVV10 its class is unchecked against measurements; its own record has a doubt; in RPA+rSE its class is unchecked against measurements", "RPA+rSE": -2.12, "RPA": -1.41, "r²SCAN+rVV10": -1.63, "rev-vdW-DF2": -1.28, "RPBE-D3": -1.45, "HSE06-D3": -1.86, "ωB97M-V": -1.68}, {"member": "bare monoclinic ZrO₂(-111)", "note": "0.8 per nm²; Mo bonded to the surface's O at 1.83 Å, with 1 Mo–Cl bond much stretched; in r²SCAN+rVV10 its class is unchecked against measurements; its own record has a doubt; in RPA+rSE its class is unchecked against measurements", "RPA+rSE": -3.05, "RPA": -2.91, "r²SCAN+rVV10": -3.04, "rev-vdW-DF2": -2.61, "RPBE-D3": -2.7, "HSE06-D3": -3.43, "ωB97M-V": -3.26}, {"member": "bare monoclinic HfO₂(-111)", "note": "0.8 per nm²; Mo bonded to the surface's O at 1.84 Å; in r²SCAN+rVV10 its class is unchecked against measurements; in RPA+rSE its class is unchecked against measurements", "RPA+rSE": -3.13, "RPA": -2.96, "r²SCAN+rVV10": -3.11, "rev-vdW-DF2": -2.63, "RPBE-D3": -2.65, "HSE06-D3": -3.43, "ωB97M-V": -3.29}], "agreement": {"margin": 0.05, "all methods": {"on_each_member's_sign": {"agree": 4, "disagree": 0}, "on_each_pair's_order": {"agree": 3, "disagree": 2, "too_close_to_tell": 1}}, "RPA against RPA+rSE": {"on_each_member's_sign": {"agree": 4, "disagree": 0}, "on_each_pair's_order": {"agree": 5, "disagree": 0, "too_close_to_tell": 1}, "mean_difference": 0.398, "mean_absolute_difference_as_percent_of_the_mean_size": 14.2, "mean_absolute_difference_in_changes_between_members_as_percent_of_their_mean_size": 66.6}, "r²SCAN+rVV10 against RPA+rSE": {"on_each_member's_sign": {"agree": 4, "disagree": 0}, "on_each_pair's_order": {"agree": 6, "disagree": 0}, "mean_difference": 0.153, "mean_absolute_difference_as_percent_of_the_mean_size": 5.4, "mean_absolute_difference_in_changes_between_members_as_percent_of_their_mean_size": 47.6}, "rev-vdW-DF2 against RPA+rSE": {"on_each_member's_sign": {"agree": 4, "disagree": 0}, "on_each_pair's_order": {"agree": 3, "disagree": 0, "too_close_to_tell": 3}, "mean_difference": 0.512, "mean_absolute_difference_as_percent_of_the_mean_size": 18.3, "mean_absolute_difference_in_changes_between_members_as_percent_of_their_mean_size": 55.8}, "RPBE-D3 against RPA+rSE": {"on_each_member's_sign": {"agree": 4, "disagree": 0}, "on_each_pair's_order": {"agree": 3, "disagree": 2, "too_close_to_tell": 1}, "mean_difference": 0.383, "mean_absolute_difference_as_percent_of_the_mean_size": 13.6, "mean_absolute_difference_in_changes_between_members_as_percent_of_their_mean_size": 64.7}, "HSE06-D3 against RPA+rSE": {"on_each_member's_sign": {"agree": 4, "disagree": 0}, "on_each_pair's_order": {"agree": 5, "disagree": 0, "too_close_to_tell": 1}, "mean_difference": -0.0925, "mean_absolute_difference_as_percent_of_the_mean_size": 8.8, "mean_absolute_difference_in_changes_between_members_as_percent_of_their_mean_size": 71.6}, "ωB97M-V against RPA+rSE": {"on_each_member's_sign": {"agree": 4, "disagree": 0}, "on_each_pair's_order": {"agree": 5, "disagree": 0, "too_close_to_tell": 1}, "mean_difference": 0.07, "mean_absolute_difference_as_percent_of_the_mean_size": 9.1, "mean_absolute_difference_in_changes_between_members_as_percent_of_their_mean_size": 73.2}}}]}